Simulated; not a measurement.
{"material": "P6₃/mmc ScAl₃C₃(0001) on P6₃/mmc WSe₂(0001)", "family": "junctions of semiconductors and insulators", "design": {"substrate": "WSe2", "film": "ScAl3C3", "fit": 1}, "method": "One abrupt interface between two stoichiometric slabs in vacuum, at 0 K, with the film strained to the substrate. Indices are on the axes of each space group's standard setting. Each crystal was relaxed beforehand in r²SCAN+rVV10 in VASP. The learned potential PET-MAD ranked its faces and endings, and with D3 chose the arrangement, and but for magnetic metals and some other magnets set the film's thinning and inner displacements and each slab's far face, which DFT holds as they are. r²SCAN+rVV10 in our DFT code (PAW, 480 eV, dipole correction) relaxed up to 6 Å on each side of the interface, and the same atoms of each slab alone, for up to three pairs of endings. The values are those of the pair with the highest work of separation less the cost of its two cuts, which is the potential's less what the bare slabs gain in DFT. Band edges are those of the unstrained bulk crystals in HSE06, plus any spin–orbit shift from r²SCAN in VASP, lined up by the atoms' potentials in each slab's middle, and followed to the interface along any field there.", "check_against_measurements": {"summary": "The valence offsets were compared with published measurements on 103 pairs, whatever face was measured, and the conduction offsets on 40, many of them derived from measured gaps. They were 0.91 and 0.93 eV off (root mean square). Half of the valence offsets were within 0.38 eV, but 19 missed by over 1 eV, and the worst by 3.9 eV. Sorted afterwards, those with a face that is said to be made neutral by a partly filled plane, or with a warning of a field, did no better than predicting no change, and those with a gap of over 6 eV were about 1.2 eV off. The work and the dipole are unchecked. About a fifth of the library was added after this comparison: most of its magnets, ordered alloys and semimetals, every crystal of over 24 atoms, and those with Pr, Nd or a noble gas.", "properties": {"valence offset": {"bar": "missed, with a mean error in a change of 0.92 eV, against a bar of 0.35 and 1.76 for predicting no change", "least_change_taken_as_resolved": "0.95 eV"}, "conduction offset": {"bar": "missed, with a mean error in a change of 0.70 eV, against a bar of 0.35 and 1.42 for predicting no change", "least_change_taken_as_resolved": "0.95 eV"}}}, "warnings": ["Nothing tests how far the two crystals would react in time, or whether this interface could be grown. Other faces, endings or oxygen contents can give very different values."], "caution": "Some of these results are doubtful; see the notes after them.", "substrate": {"formula": "WSe2", "space_group": "P6_3/mmc", "lattice_lengths_A": [3.299, 3.299, 13.083], "face": "(0001)", "cells_in_the_ending": 1, "outer_planes_before_relaxing": "Se, W at 1.7 Å", "on_the_relaxed_bare_face": "each element's outermost atom lies at a depth of 0.0 Å for Se and 1.7 Å for W", "hse06_gap_eV": 1.42, "r2scan_rvv10_gap_without_spin_orbit_coupling_eV": 1.12, "spin_orbit_coupling_included": true, "bare_ionisation_energy_eV": 5.12, "bare_electron_affinity_eV": 3.7}, "film": {"formula": "ScAl3C3", "space_group": "P6_3/mmc", "lattice_lengths_A": [3.342, 3.342, 16.691], "face": "(0001)", "cells_in_the_ending": 2, "outer_planes_before_relaxing": "Sc, C₂ at 1.5 Å, Al₂ at 2.2 Å", "on_the_relaxed_bare_face": "each element's outermost atom lies at a depth of 0.0 Å for Sc, 1.0 Å for C and 1.7 Å for Al", "note": "The lattice lengths are the unstrained crystal's, and the bare levels the strained film's.", "hse06_gap_eV": 0.73, "r2scan_rvv10_gap_without_spin_orbit_coupling_eV": 0.26, "spin_orbit_coupling_included": false, "bare_ionisation_energy_eV": 2.06, "bare_electron_affinity_eV": 1.33}, "fit": "2 cells of ScAl₃C₃(0001) on 2 of WSe₂(0001), with [2-1-10] along [11-20], in 18.9 Å² and 66 atoms; the film is strained by −1.3% and −1.3% in the plane and +0.7% along its normal", "values": {"valence_offset_eV": 1.21, "conduction_offset_eV": 0.52, "work_of_separation_J_per_m2": 1.01, "shortest_distance_across_A": 2.9, "interface_dipole_eV": -1.85, "alignment": "staggered (type II), with the lower conduction edge in WSe₂ and the higher valence edge in ScAl₃C₃"}, "standard_errors": {"valence_offset_eV": 0.2, "conduction_offset_eV": 0.2, "interface_dipole_eV": 0.2}, "definitions": {"valence_offset_eV": "The film's valence edge less the substrate's.", "conduction_offset_eV": "The film's conduction edge less the substrate's.", "work_of_separation_J_per_m2": "The energy to part the interface into two relaxed slabs, with the film still strained.", "shortest_distance_across_A": "The shortest distance between an atom of the substrate and one of the film.", "interface_dipole_eV": "How far joining raises the film's levels against the substrate's, from where a common vacuum level puts them.", "standard_errors": "Rough allowances for tied endings, a field in a slab, charge in r²SCAN's bands or a semimetal's gap on the k-mesh. They aren't statistical, and leave out the method's own error."}, "search": ["the learned potential PET-MAD, with D3's dispersion, relaxed 32 placings, and has a work of separation of 1.46 J/m² for this one", "WSe₂ ends, before relaxing and in one cell of its face, in Se, W at 1.7 Å", "ScAl₃C₃(0001) is made neutral by a partly filled outer plane, and ends, before relaxing and in 2 cells of its face, in Sc, C₂ at 1.5 Å, Al₂ at 2.2 Å"], "other_endings": [], "bonding": "shortest distance across 2.90 Å (Sc–Se, the film's atom first); contacts within 1.17 times their covalent radii and 0.7 Å of both atoms' shortest: Sc–Se 15.9 per nm² at 2.90–2.96 Å", "structure": {"cell_A": [[3.299, 0.0, 0.0], [0.0, 5.715, 0.0], [0.0, 0.0, 64.0]], "symbols": "Se W Se Se W Se Se W Se Se W Se Se W Se Se W Se Se W Se Se W Se Sc C C Al Al Al C Al C Al Al C C Sc Sc C C Al Al Al C Al C Al Al C C Sc Sc C C Al Al Al C Al C Al Al C C Sc", "substrate_atoms": 24, "positions_from_the_learned_potential_A": [[1.66, 0.95, 7.15], [0.0, 1.9, 8.82], [1.65, 0.95, 10.48], [3.3, 1.9, 13.79], [1.65, 0.95, 15.46], [3.3, 1.9, 17.12], [1.65, 0.95, 20.33], [3.3, 1.9, 22.0], [1.65, 0.95, 23.67], [1.65, 2.86, 26.89], [3.3, 1.87, 28.54], [1.65, 2.88, 30.19], [0.01, 3.8, 7.15], [1.65, 4.76, 8.82], [0.0, 3.8, 10.48], [1.65, 4.76, 13.79], [3.3, 3.81, 15.46], [1.65, 4.76, 17.12], [3.3, 3.81, 20.33], [1.65, 4.76, 22.0], [3.3, 3.81, 23.67], [3.3, 0.0, 26.85], [1.65, 4.8, 28.53], [3.3, 5.69, 30.22], [1.64, 4.89, 56.85], [3.29, 3.89, 55.8], [1.64, 0.83, 55.58], [1.64, 2.73, 55.18], [3.29, 0.07, 54.92], [3.29, 3.78, 53.04], [1.64, 2.84, 53.05], [1.64, 0.94, 53.02], [3.29, 5.68, 52.95], [1.64, 2.83, 50.98], [3.29, 5.69, 50.98], [3.29, 3.79, 50.25], [1.64, 0.93, 50.25], [1.64, 4.74, 48.79], [3.29, 1.88, 48.79], [1.64, 2.83, 47.33], [3.29, 5.69, 47.33], [3.29, 3.79, 46.61], [1.64, 0.93, 46.61], [1.64, 2.83, 44.59], [3.29, 3.79, 44.59], [3.29, 5.69, 44.59], [1.64, 0.93, 44.59], [3.29, 3.79, 42.57], [1.64, 0.93, 42.57], [1.64, 2.84, 41.85], [3.29, 5.69, 41.85], [1.64, 4.74, 40.39], [3.29, 1.88, 40.39], [3.29, 3.79, 38.93], [1.64, 0.93, 38.93], [1.64, 2.83, 38.21], [3.29, 5.69, 38.21], [3.29, 3.79, 36.13], [1.64, 2.82, 36.24], [1.64, 0.92, 36.01], [3.29, 5.69, 36.17], [1.64, 2.94, 34.25], [3.29, 5.58, 34.03], [3.29, 3.69, 33.62], [1.64, 1.01, 33.52], [3.29, 1.98, 32.35]], "relaxed_positions_A": [[1.66, 0.95, 7.15], [0.0, 1.9, 8.82], [1.65, 0.95, 10.48], [3.3, 1.9, 13.79], [1.65, 0.95, 15.46], [3.3, 1.9, 17.12], [1.65, 0.95, 20.33], [3.3, 1.9, 22.0], [1.65, 0.95, 23.67], [1.65, 2.85, 26.97], [3.3, 1.83, 28.61], [1.65, 2.87, 30.24], [0.01, 3.8, 7.15], [1.65, 4.76, 8.82], [0.0, 3.8, 10.48], [1.65, 4.76, 13.79], [3.3, 3.81, 15.46], [1.65, 4.76, 17.12], [3.3, 3.81, 20.33], [1.65, 4.76, 22.0], [3.3, 3.81, 23.67], [3.3, -0.02, 26.91], [1.65, 4.81, 28.61], [3.3, 5.67, 30.32], [1.64, 4.91, 56.97], [3.29, 3.9, 55.92], [1.64, 0.84, 55.7], [1.64, 2.75, 55.3], [3.29, 0.08, 55.05], [3.29, 3.79, 53.16], [1.64, 2.85, 53.17], [1.64, 0.95, 53.14], [3.29, 5.7, 53.08], [1.64, 2.85, 51.1], [3.29, 5.71, 51.1], [3.29, 3.8, 50.38], [1.64, 0.94, 50.38], [1.65, 4.75, 48.92], [3.3, 1.9, 48.92], [1.64, 2.85, 47.46], [3.29, 5.71, 47.46], [3.3, 3.8, 46.74], [1.65, 0.95, 46.74], [1.65, 2.85, 44.72], [3.29, 3.8, 44.72], [3.29, 5.71, 44.72], [1.65, 0.94, 44.72], [3.3, 3.8, 42.7], [1.65, 0.94, 42.7], [1.65, 2.85, 41.97], [3.3, 5.71, 41.97], [1.64, 4.75, 40.52], [3.29, 1.9, 40.52], [3.3, 3.8, 39.06], [1.65, 0.95, 39.06], [1.64, 2.85, 38.33], [3.29, 5.71, 38.33], [3.29, 3.81, 36.27], [1.65, 2.85, 36.36], [1.65, 0.94, 36.23], [3.29, 5.71, 36.28], [1.65, 2.95, 34.36], [3.29, 5.6, 34.16], [3.29, 3.72, 33.72], [1.65, 1.02, 33.57], [3.29, 2.0, 32.46]], "largest_force_eV_per_A": 0.027}, "notes_on_the_results": {"warnings": ["ScAl₃C₃'s bare levels, and so the dipole, are those of its partly filled plane, and may be far from a real surface's. So may the line-up, where the crystals hardly bond.", "In r²SCAN's narrower gaps the two crystals' bands overlap, so charge that passes between them may make the offsets too small.", "The joined cell has rearranged, moving an atom of W in WSe₂ by 1.9 Å, and another search could end elsewhere.", "Alone, the slab of WSe₂ has rearranged, moving an atom of Se by 1.9 Å, much as in the joined cell. Its bare levels are that slab's, and the work is measured against it."]}, "run_times": ["structure search with the learned potential PET-MAD and D3 (66 atoms): 153 s on 16 vCPUs (AMD EPYC).", "r²SCAN+rVV10 potentials and edges of a bulk crystal in our DFT code, 2 runs (6 to 14 atoms): 6 to 11 s each on 16 vCPUs (AMD EPYC, Intel Xeon).", "HSE06 band edges of a bulk crystal in our DFT code, 2 runs (6 to 14 atoms): 7 to 15 s each on 16 vCPUs (AMD EPYC).", "r²SCAN+rVV10 relaxation of a slab in our DFT code (66 atoms): 2,333 s on 16 vCPUs (AMD EPYC).", "r²SCAN+rVV10 single point of a slab in our DFT code, 2 runs (42 to 66 atoms): 58 to 316 s each on 16 vCPUs (AMD EPYC).", "r²SCAN+rVV10 relaxation of a slab in our DFT code (24 atoms): 31 s on 16 vCPUs (Intel Xeon).", "r²SCAN+rVV10 single point of a slab in our DFT code (24 atoms): 26 s on 16 vCPUs (Intel Xeon).", "r²SCAN+rVV10 relaxation of a slab in our DFT code (42 atoms): 271 s on 16 vCPUs (AMD EPYC)."]}